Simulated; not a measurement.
{"series": "Pairs of F on a site of O with a defect on a site of Hf in polar Hf0.5Zr0.5O2 with its cations ordered, at the charge -2", "what_changes": "the partner", "about": "These values are gathered from the members' own records, and the series may have further members that aren't given here. A pair of members is compared in the methods that have both. The methods disagree on it if two put it in opposite orders, each by more than any stated margin, and it's otherwise too close to tell if one is within that margin. Signs are counted likewise. A percentage is null where the mean size is within the margin. Agreement between methods doesn't show that they're right.", "quantities": [{"quantity": "the relaxation volume with the Fermi level tied to the valence band's edge, in Å³", "methods_and_checks": ["Plane-wave PAW DFT, from supercells' stresses, with each method on its own lattice. Against measurements, and as a share of their mean size, HSE06 missed the volumes of 12 dopants in Si, Ge, GaAs and diamond by 20% on average, the pressure shifts of 16 levels in Si, Ge, GaAs and InP by 19%, and the traceless dipoles of 6 defects in Si and diamond by 26%, with every clear sign right. Most of those levels' shifts are largely the band's own. No other host was checked, and so no oxide or nitride."], "members": [{"member": "Al on a site of Hf", "HSE06": 3.5, "DD-r²SCAN": 3.4, "r²SCAN": 3.7}, {"member": "La on a site of Hf", "HSE06": 18.4, "DD-r²SCAN": 18.3, "r²SCAN": 18.6}, {"member": "Sc on a site of Hf", "HSE06": 6.0, "DD-r²SCAN": 6.4, "r²SCAN": 6.4, "HSEsol": 5.6}, {"member": "Ta on a site of Hf", "HSE06": 3.6, "DD-r²SCAN": 3.7, "r²SCAN": 3.7}, {"member": "Y on a site of Hf", "HSE06": 11.5, "DD-r²SCAN": 11.6, "r²SCAN": 11.7}], "agreement": {"margin": 0.7, "all methods": {"on_each_member's_sign": {"agree": 5, "disagree": 0}, "on_each_pair's_order": {"agree": 9, "disagree": 0, "too_close_to_tell": 1}}, "DD-r²SCAN against HSE06": {"on_each_member's_sign": {"agree": 5, "disagree": 0}, "on_each_pair's_order": {"agree": 9, "disagree": 0, "too_close_to_tell": 1}, "mean_difference": 0.08, "mean_absolute_difference_as_percent_of_the_mean_size": 1.9, "mean_absolute_difference_in_changes_between_members_as_percent_of_their_mean_size": 3.2}, "r²SCAN against HSE06": {"on_each_member's_sign": {"agree": 5, "disagree": 0}, "on_each_pair's_order": {"agree": 9, "disagree": 0, "too_close_to_tell": 1}, "mean_difference": 0.22, "mean_absolute_difference_as_percent_of_the_mean_size": 2.6, "mean_absolute_difference_in_changes_between_members_as_percent_of_their_mean_size": 1.6}}}]}